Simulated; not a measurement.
{"material": "perovskite SrTiO₃, stress-free", "wanted": "its energy against competing phases", "series": ["perovskite ATiO₃, stress-free: A changes", "perovskite SrMO₃, stress-free: M changes"], "method": "Plane-wave PAW DFT in VASP 6.6.1 (a patched build, r10), at 0 K and without spin, in a neutral periodic cell, Sr₄Ti₄O₁₂. It has a cutoff of 600 eV, mostly the GW potentials, a correction for Pulay stress, and 16 k-points, moved a quarter of a step off Γ. The learned potential PET-MAD searched for distortions from 34 shaken starts, and PBEsol relaxed its lowest minimum. Each functional relaxed the atoms and the lattice itself, and went on downhill wherever a vibration at Γ was unstable, alone or with a strain, whose stiffness was taken from the learned potential. So only distortions with this cell's period were tried. Each other phase has its own search and relaxations, in a cell and on a k-mesh of its own. The ilmenite-type, 4H hexagonal and defect-pyrochlore cells had no test of their vibrations in DFT. HSE06's energies are for the r²SCAN+rVV10 structures, as PBEsol's on a fine k-mesh plus the hybrid's change from it on a coarse one.", "definitions": "A formula unit is that of the undoped host, SrTiO₃, with its share of any added or missing atoms. Energies have no zero-point or thermal part, and no surfaces. A cell's framework is the bonds of the cations on Ti's sites, up to 1.3 times each one's mean length. The cell counts as its phase while it keeps most of the ideal framework's bonds, gains few others, and keeps roughly its shape, so it may be tilted, distorted, or rebuilt around a dopant. Coordinations are Hoppe's effective ones.", "known_errors": ["These energies have no check against measurements for such oxides.", "In four cases, finer k-meshes moved these energies by up to 1.5 meV per formula unit (6% of that difference), and HSE06's by up to 4 meV (1% of that one).", "The learned potential slightly favours polar forms. Of the first 135 cells that were searched again from another seed, two ended lower, by 1 and 4 meV per formula unit. "], "the ilmenite-type phase's energy over the perovskite one's, in meV per formula unit": {"r²SCAN+rVV10": 705.5, "PBEsol": 590.3, "LDA": 670.6, "HSE06": 553.9, "methods_agree_on_the_sign": "yes"}, "the 4H hexagonal phase's energy over the perovskite one's, in meV per formula unit": {"r²SCAN+rVV10": 463.6, "PBEsol": 413.5, "LDA": 491.7, "HSE06": 389.4, "methods_agree_on_the_sign": "yes"}, "the defect-pyrochlore phase's energy over the perovskite one's, in meV per formula unit": {"r²SCAN+rVV10": 2058.0, "PBEsol": 1903.7, "LDA": 1986.9, "HSE06": 1896.7, "methods_agree_on_the_sign": "yes"}, "each_phase_in_r²SCAN+rVV10": {"perovskite": {"space_group": "Cc", "a_b_c_A": [3.899, 3.899, 3.894], "volume_per_formula_unit_A3": 59.2, "mean_bond_A_and_coordination": {"Sr": [2.743, 11.7], "Ti": [1.949, 5.9]}, "framework's_bonds": {"ideal": 24, "lost": 0, "new": 0}, "largest_shift_from_an_ideal_site_A": 0.13, "HSE06_gap_eV": 3.49}, "ilmenite-type": {"space_group": "R-3", "a_b_c_A": [5.365, 5.365, 15.758], "volume_per_formula_unit_A3": 65.46, "mean_bond_A_and_coordination": {"Sr": [2.493, 5.9], "Ti": [1.957, 5.5]}, "framework's_bonds": {"ideal": 12, "lost": 0, "new": 0}, "largest_shift_from_an_ideal_site_A": 0.2, "HSE06_gap_eV": 5.46}, "4H hexagonal": {"space_group": "Cmc2_1", "a_b_c_A": [5.585, 5.547, 9.363], "volume_per_formula_unit_A3": 62.94, "mean_bond_A_and_coordination": {"Sr": [2.73, 9.7], "Ti": [1.93, 5.4]}, "framework's_bonds": {"ideal": 24, "lost": 0, "new": 0}, "largest_shift_from_an_ideal_site_A": 0.43, "HSE06_gap_eV": 3.94}, "defect-pyrochlore": {"space_group": "Fd-3m", "a_b_c_A": [10.207, 10.207, 10.207], "volume_per_formula_unit_A3": 66.46, "mean_bond_A_and_coordination": {"Sr": [2.527, 6.0], "Ti": [1.967, 6.0]}, "framework's_bonds": {"ideal": 24, "lost": 0, "new": 0}, "largest_shift_from_an_ideal_site_A": 0.12, "HSE06_gap_eV": 0.92}}, "run_times": ["a search with the learned potential PET-MAD, 4 runs (10 to 20 atoms): 32 to 157 s each on 16 vCPUs (AMD EPYC).", "PBEsol permittivity and Born charges by perturbation theory in Quantum ESPRESSO (20 atoms): 1,287 s on 16 vCPUs (AMD EPYC).", "PBEsol forces on displaced atoms in Quantum ESPRESSO, 3 runs (20 atoms): 354 to 402 s each on 16 vCPUs (AMD EPYC)."]}